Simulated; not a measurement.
{"formula": "Fr2Mg2S3", "space_group": "C2/m", "property": "band gap", "method": {"name": "HSE06, without phonons or spin–orbit coupling, but for the values that name the coupling", "program": "dft", "known_error": "In our tests on 150 semiconductors to which it gave 1 to 4 eV, HSE06 missed the measured gap by 0.3 eV on average, and was up to about 1 eV too narrow in ionic ones."}, "notes": ["The change that spin–orbit coupling makes to the gap is from HSE06 made self-consistent with it.", "Coordinates of k are in the reciprocal axes of the conventional cell.", "The remaining notes are on the crystal's structure and ground state.", "Nearly all the compounds of Fr from which the hull is built are copies of like elements' compounds, so a missing competing phase is likelier than usual."], "values": {"band_gap_eV": 3.12, "gap_type": "indirect", "valence_top_at": "zone-boundary point k = (1, 0, −0.5)", "conduction_bottom_at": "Γ", "least_direct_gap_eV": 3.15, "least_direct_gap_at": "Γ", "band_gap_with_spin_orbit_eV": 3.11, "gap_type_with_spin_orbit": "indirect, but nearly direct", "least_direct_gap_with_spin_orbit_eV": 3.13}, "structure": {"cell": {"a": 13.7, "b": 4.182, "c": 8.826, "beta": 123.63}, "sites": [["Fr", "4i", 0.4257, 0, 0.6437], ["Mg", "4i", 0.1923, 0, 0.0645], ["S", "2a", 0, 0, 0], ["S", "4i", 0.1953, 0, 0.7833]], "relaxed_in": "r²SCAN+rVV10", "starting_structure": "a guess, made by putting other elements into another crystal's structure, with its cell estimated from like compounds, by learned potentials and a fit to DFT's volumes"}, "ground_state": {"method": "r²SCAN+rVV10", "program": "dft", "energy_above_hull_meV_per_atom": 23, "band_gap_eV": 2.64, "band_gap_with_spin_orbit_eV": 2.64, "magnetic_order": "none"}, "run_times": {"this_property": ["HSE06 single point with band energies, 2 runs (7 atoms): 12 s (24 k-points, bands at 1 k-point) and 34 s (54 k-points, bands at 2 k-points) on 16 vCPUs (Intel Xeon).", "HSE06+SOC single point with band energies (7 atoms, 24 k-points, bands at 1 k-point): 4.1 min on 32 vCPUs (Intel Xeon).", "Together these used 2.4 vCPU-hours."]}}